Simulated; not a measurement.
{"series": "Substitutional Mg at the 1/2⟨110⟩ 60° dislocation in fcc elements", "what_changes": "the host", "about": "These values are gathered from the members' own records, and the series may have further members that aren't given here. A pair of members is compared in the methods that have both. The methods disagree on it if two put it in opposite orders, each by more than any stated margin, and it's otherwise too close to tell if one is within that margin. Signs are counted likewise. A percentage is null where the mean size is within the margin. Agreement between methods doesn't show that they're right.", "quantities": [{"quantity": "the binding energy at the best place found, in eV (positive for attraction)", "methods_and_checks": ["Plane-wave PAW DFT, on periodic arrays of dislocations 1 to 4 nm apart. PBEsol relaxed the structures, or RPBE those of Fe, Co and Ni, and the other methods are single points. This kind of calculation narrowly missed its check against measurements. r²SCAN gave 9 of 13 bindings within a factor of 1.5 (median error 18%), while H in Al, N in Fe, O in Ta and Ag in Al were 36 to 70% too weak. Differences between like cases had 13 of 16 signs right, but a median error of 53%, where 50% was allowed. That covers only the hosts Al, Fe, Ni, Cu, Ag, Ta and W."], "members": [{"member": "Al", "PBEsol": 0.18, "r²SCAN": 0.21, "RPBE": 0.18}, {"member": "Cu"}, {"member": "Rh"}, {"member": "Ir", "r²SCAN": 0.7}, {"member": "Pt", "PBEsol": 0.08, "r²SCAN": 0.02, "RPBE": 0.06}, {"member": "Au", "PBEsol": 0.04, "r²SCAN": 0.01, "RPBE": 0.01}]}]}